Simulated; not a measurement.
{"formula": "Ca3Gd4O9", "space_group": "R3", "property": "effective masses", "method": {"name": "r²SCAN without spin–orbit coupling or phonons, as the bare bands' conductivity masses, averaged over each edge's carriers at 300 K", "program": "The DFT code and BoltzTraP2 26.3.1", "known_error": "We have no test on magnets or on bands as narrow as its holes', whose masses depend strongly on the functional, and whose real carriers often hop as small polarons."}, "notes": ["A carrier's mass is the harmonic mean over directions.", "The distance to the next band is the least at one k-point, among the states within 0.1 eV of the edge.", "Spin–orbit coupling on its heavy atoms can change the masses markedly.", "The moments are held in their order, which a real crystal may have lost at 300 K. Another order, even of nearly the same energy, can halve or double a heavy mass.", "The remaining notes are on the crystal's structure and ground state.", "The gap in r²SCAN is typically 20 to 30% too narrow, by our tests.", "r²SCAN can choose the wrong magnetic order, or give one to a crystal that really has none."], "caution": "The crystal's structure or ground state is in some doubt; see the notes after the results.", "values": {"electron_mass_mₑ": 1.4, "electron_masses_by_direction_mₑ": {"in the ab plane": 1.1, "along c": 3.6}, "electron_density_of_states_mass_mₑ": 1.2, "effective_density_of_conduction_states_at_300_K_per_cm3": 3.1e+19, "distance_to_the_next_conduction_band_of_its_spin_eV": 0.45, "hole_mass_mₑ": 7.8, "hole_masses_by_direction_mₑ": {"in the ab plane": 8.5, "along c": 6.7}, "hole_density_of_states_mass_mₑ": 9.6, "effective_density_of_valence_states_at_300_K_per_cm3": 7.5e+20, "distance_to_the_next_valence_band_of_its_spin_eV": 0.01}, "structure": {"cell": {"a": 5.839, "c": 25.449}, "sites": [["Ca", "3a", 0, 0, 0], ["Ca", "3a", 0, 0, 0.1812], ["Ca", "3a", 0, 0, 0.5652], ["Gd", "3a", 0, 0, 0.3083], ["Gd", "3a", 0, 0, 0.4352], ["Gd", "3a", 0, 0, 0.7425], ["Gd", "3a", 0, 0, 0.8732], ["O", "9b", 0.023, 0.6506, 0.0372], ["O", "9b", 0.0411, 0.3372, 0.9236], ["O", "9b", 0.0436, 0.7079, 0.485]], "relaxed_in": "r²SCAN", "starting_structure": "a guess, made by putting other elements into a known structure and scaling its cell"}, "ground_state": {"method": "r²SCAN", "program": "dft", "energy_above_hull_meV_per_atom": 143, "magnetic_order": "antiferromagnetic", "kind_of_order_is_decided_in_this_method": false}, "notes_on_the_results": {"notes": ["The magnetic cell is twice as large as the crystal's primitive cell. That folds the bands, so the next band can be the same one, brought from another wavevector.", "The remaining notes are on the crystal's structure and ground state.", "The crystal's relaxation moved far from the starting structure.", "The magnetic order is undecided, since the lowest states are too close to rank with confidence.", "The gap depends on the order: in r²SCAN and on the same k-points, another state, with a net moment of 14.0 μB per formula unit, has a gap that is 0.17 eV narrower."]}, "run_times": {"this_property": ["r²SCAN single point with band energies, 7 runs (32 atoms, 98 k-points, spin-polarised): from 57 s (bands at 18 k-points) to 3.7 min (bands at 160 k-points) on 16 vCPUs (AMD EPYC), summing to 21 min.", "BoltzTraP2, band interpolation and Boltzmann transport (32 atoms, 18 bands, 284 irreducible k-points): 7 s on 4 vCPUs (AMD EPYC).", "Together these used 5.6 vCPU-hours."]}}